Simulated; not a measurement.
{"series": "Diffusion of W in place of Al, with one Al vacancy, along grain boundaries of CuAl2 (θ phase)", "what_changes": "the boundary", "about": "These values are gathered from the members' own records, and the series may have further members that aren't given here. A pair of members is compared in the methods that have both. The methods disagree on it if two put it in opposite orders, each by more than any stated margin, and it's otherwise too close to tell if one is within that margin. Signs are counted likewise. A percentage is null where the mean size is within the margin. Agreement between methods doesn't show that they're right.", "quantities": [{"quantity": "migration barrier in the easiest direction, in eV", "methods_and_checks": ["r²SCAN forms and saddles in the DFT code, from a learned potential's search, with the other methods as single points on those structures, scaled to their own lattices. They're at 0 K, with one defect in a small periodic cell. Each migration barrier counts from the lowest state in its own cell, so a boundary that binds the mover can have a higher one than the crystal and still carry more. A migration barrier leaves out the cost of forming the defect. Antisites weren't sought beside a guest, while one of the host's own defects stands for any small group that was found with that atom less or more. Too few measurements could be compared to pass or fail our migration barriers in conducting compounds. The mean error of r²SCAN was 1.56 eV for 3 loosely measured activation energies of guests in films of TiN (205% of their size, with all of ours too high). Such measurements disagree widely, and a film may have open gaps between its grains."], "members": [{"member": "(112)[1-10] symmetric tilt boundary", "note": "At the boundary its lowest form is Cu on Al and an empty site of Cu, which in r²SCAN is 1.07 eV under the lowest listed one with no antisite. For W in place of Al, with one Al vacancy, at the boundary: its lowest form has an atom on another element's site, and might come apart. Such forms weren't sought systematically, so other cells may have one that was missed. In r²SCAN, at the relaxations' settings, it lies 0.24 eV under the lowest relaxed form with none, from which its barriers would be that much lower. The relaxed hops of its routes don't pass that form, so its barriers assume equilibrium between the forms, and leaving it may take more. For W in place of Al, with one Al vacancy, at the boundary: its route along [1-10] passes a form with an atom on another element's site, and such routes weren't sought systematically. For W in place of Al, with one Al vacancy, at the boundary: its highest hop along [1-10] moves 7 atoms at once, by 9.6 Å in all, in a cell only 9.8 Å wide, so its barrier may depend on that width. At the boundary a lone Al vacancy's lowest form has antisites in r²SCAN. Those weren't sought systematically beside the guest, so the pair may be only metastable, and its values don't compare with that vacancy's.", "r²SCAN": 2.1, "PBEsol": 1.97, "RPBE": 1.7}, {"member": "Σ5 (310)[001] symmetric tilt boundary", "r²SCAN": 2.18, "PBEsol": 2.04, "RPBE": 1.83}, {"member": "(211) twin boundary", "note": "At the boundary a lone Al vacancy's lowest form has antisites in r²SCAN. Those weren't sought systematically beside the guest, so the pair may be only metastable, and its values don't compare with that vacancy's.", "r²SCAN": 1.6, "PBEsol": 1.61, "RPBE": 1.43}], "agreement": {"margin": 0.05, "all methods": {"on_each_member's_sign": {"agree": 3, "disagree": 0}, "on_each_pair's_order": {"agree": 3, "disagree": 0}}, "PBEsol against r²SCAN": {"on_each_member's_sign": {"agree": 3, "disagree": 0}, "on_each_pair's_order": {"agree": 3, "disagree": 0}, "mean_difference": -0.0867, "mean_absolute_difference_as_percent_of_the_mean_size": 4.8, "mean_absolute_difference_in_changes_between_members_as_percent_of_their_mean_size": 25.9}, "RPBE against r²SCAN": {"on_each_member's_sign": {"agree": 3, "disagree": 0}, "on_each_pair's_order": {"agree": 3, "disagree": 0}, "mean_difference": -0.307, "mean_absolute_difference_as_percent_of_the_mean_size": 15.6, "mean_absolute_difference_in_changes_between_members_as_percent_of_their_mean_size": 39.7}}}, {"quantity": "segregation energy of the lowest state, in eV (negative where it's bound)", "methods_and_checks": ["r²SCAN forms and saddles in the DFT code, from a learned potential's search, with the other methods as single points on those structures, scaled to their own lattices. They're at 0 K, with one defect in a small periodic cell. Each migration barrier counts from the lowest state in its own cell, so a boundary that binds the mover can have a higher one than the crystal and still carry more. A migration barrier leaves out the cost of forming the defect. Antisites weren't sought beside a guest, while one of the host's own defects stands for any small group that was found with that atom less or more. Too few measurements could be compared to pass or fail our migration barriers in conducting compounds. The mean error of r²SCAN was 1.56 eV for 3 loosely measured activation energies of guests in films of TiN (205% of their size, with all of ours too high). Such measurements disagree widely, and a film may have open gaps between its grains. "], "members": [{"member": "(112)[1-10] symmetric tilt boundary", "note": "At the boundary its lowest form is Cu on Al and an empty site of Cu, which in r²SCAN is 1.07 eV under the lowest listed one with no antisite. For W in place of Al, with one Al vacancy, at the boundary: its lowest form has an atom on another element's site, and might come apart. Such forms weren't sought systematically, so other cells may have one that was missed. In r²SCAN, at the relaxations' settings, it lies 0.24 eV under the lowest relaxed form with none, from which its barriers would be that much lower. The relaxed hops of its routes don't pass that form, so its barriers assume equilibrium between the forms, and leaving it may take more. For W in place of Al, with one Al vacancy, at the boundary: its route along [1-10] passes a form with an atom on another element's site, and such routes weren't sought systematically. For W in place of Al, with one Al vacancy, at the boundary: its highest hop along [1-10] moves 7 atoms at once, by 9.6 Å in all, in a cell only 9.8 Å wide, so its barrier may depend on that width. At the boundary a lone Al vacancy's lowest form has antisites in r²SCAN. Those weren't sought systematically beside the guest, so the pair may be only metastable, and its values don't compare with that vacancy's.", "r²SCAN": -1.25, "PBEsol": -1.41, "RPBE": -1.27}, {"member": "Σ5 (310)[001] symmetric tilt boundary", "r²SCAN": -1.24, "PBEsol": -1.21, "RPBE": -1.22}, {"member": "(211) twin boundary", "note": "At the boundary a lone Al vacancy's lowest form has antisites in r²SCAN. Those weren't sought systematically beside the guest, so the pair may be only metastable, and its values don't compare with that vacancy's.", "r²SCAN": -0.91, "PBEsol": -1.03, "RPBE": -0.99}], "agreement": {"margin": 0.05, "all methods": {"on_each_member's_sign": {"agree": 3, "disagree": 0}, "on_each_pair's_order": {"agree": 2, "disagree": 0, "too_close_to_tell": 1}}, "PBEsol against r²SCAN": {"on_each_member's_sign": {"agree": 3, "disagree": 0}, "on_each_pair's_order": {"agree": 2, "disagree": 0, "too_close_to_tell": 1}, "mean_difference": -0.0833, "mean_absolute_difference_as_percent_of_the_mean_size": 9.1, "mean_absolute_difference_in_changes_between_members_as_percent_of_their_mean_size": 55.9}, "RPBE against r²SCAN": {"on_each_member's_sign": {"agree": 3, "disagree": 0}, "on_each_pair's_order": {"agree": 2, "disagree": 0, "too_close_to_tell": 1}, "mean_difference": -0.0267, "mean_absolute_difference_as_percent_of_the_mean_size": 3.5, "mean_absolute_difference_in_changes_between_members_as_percent_of_their_mean_size": 29.4}}}, {"quantity": "migration barrier in the easiest direction less the perfect crystal's, in eV", "methods_and_checks": ["r²SCAN forms and saddles in the DFT code, from a learned potential's search, with the other methods as single points on those structures, scaled to their own lattices. They're at 0 K, with one defect in a small periodic cell. Each migration barrier counts from the lowest state in its own cell, so a boundary that binds the mover can have a higher one than the crystal and still carry more. A migration barrier leaves out the cost of forming the defect. Antisites weren't sought beside a guest, while one of the host's own defects stands for any small group that was found with that atom less or more. Too few measurements could be compared to pass or fail our migration barriers in conducting compounds. The mean error of r²SCAN was 1.56 eV for 3 loosely measured activation energies of guests in films of TiN (205% of their size, with all of ours too high). Such measurements disagree widely, and a film may have open gaps between its grains."], "members": [{"member": "(112)[1-10] symmetric tilt boundary", "note": "At the boundary its lowest form is Cu on Al and an empty site of Cu, which in r²SCAN is 1.07 eV under the lowest listed one with no antisite. For W in place of Al, with one Al vacancy, at the boundary: its lowest form has an atom on another element's site, and might come apart. Such forms weren't sought systematically, so other cells may have one that was missed. In r²SCAN, at the relaxations' settings, it lies 0.24 eV under the lowest relaxed form with none, from which its barriers would be that much lower. The relaxed hops of its routes don't pass that form, so its barriers assume equilibrium between the forms, and leaving it may take more. For W in place of Al, with one Al vacancy, at the boundary: its route along [1-10] passes a form with an atom on another element's site, and such routes weren't sought systematically. For W in place of Al, with one Al vacancy, at the boundary: its highest hop along [1-10] moves 7 atoms at once, by 9.6 Å in all, in a cell only 9.8 Å wide, so its barrier may depend on that width. At the boundary a lone Al vacancy's lowest form has antisites in r²SCAN. Those weren't sought systematically beside the guest, so the pair may be only metastable, and its values don't compare with that vacancy's.", "r²SCAN": 0.79, "PBEsol": 0.79, "RPBE": 0.64}, {"member": "Σ5 (310)[001] symmetric tilt boundary", "r²SCAN": 0.87, "PBEsol": 0.86, "RPBE": 0.77}, {"member": "(211) twin boundary", "note": "At the boundary a lone Al vacancy's lowest form has antisites in r²SCAN. Those weren't sought systematically beside the guest, so the pair may be only metastable, and its values don't compare with that vacancy's.", "r²SCAN": 0.29, "PBEsol": 0.43, "RPBE": 0.37}], "agreement": {"margin": 0.05, "all methods": {"on_each_member's_sign": {"agree": 3, "disagree": 0}, "on_each_pair's_order": {"agree": 3, "disagree": 0}}, "PBEsol against r²SCAN": {"on_each_member's_sign": {"agree": 3, "disagree": 0}, "on_each_pair's_order": {"agree": 3, "disagree": 0}, "mean_difference": 0.0433, "mean_absolute_difference_as_percent_of_the_mean_size": 7.7, "mean_absolute_difference_in_changes_between_members_as_percent_of_their_mean_size": 25.9}, "RPBE against r²SCAN": {"on_each_member's_sign": {"agree": 3, "disagree": 0}, "on_each_pair's_order": {"agree": 3, "disagree": 0}, "mean_difference": -0.0567, "mean_absolute_difference_as_percent_of_the_mean_size": 16.9, "mean_absolute_difference_in_changes_between_members_as_percent_of_their_mean_size": 39.7}}}, {"quantity": "activation energy of that mover's dilute flux in the easiest direction less the perfect crystal's, in eV (with the segregation energy counted)", "methods_and_checks": ["r²SCAN forms and saddles in the DFT code, from a learned potential's search, with the other methods as single points on those structures, scaled to their own lattices. They're at 0 K, with one defect in a small periodic cell. Each migration barrier counts from the lowest state in its own cell, so a boundary that binds the mover can have a higher one than the crystal and still carry more. A migration barrier leaves out the cost of forming the defect. Antisites weren't sought beside a guest, while one of the host's own defects stands for any small group that was found with that atom less or more. Too few measurements could be compared to pass or fail our migration barriers in conducting compounds. The mean error of r²SCAN was 1.56 eV for 3 loosely measured activation energies of guests in films of TiN (205% of their size, with all of ours too high). Such measurements disagree widely, and a film may have open gaps between its grains. "], "members": [{"member": "(112)[1-10] symmetric tilt boundary", "note": "At the boundary its lowest form is Cu on Al and an empty site of Cu, which in r²SCAN is 1.07 eV under the lowest listed one with no antisite. For W in place of Al, with one Al vacancy, at the boundary: its lowest form has an atom on another element's site, and might come apart. Such forms weren't sought systematically, so other cells may have one that was missed. In r²SCAN, at the relaxations' settings, it lies 0.24 eV under the lowest relaxed form with none, from which its barriers would be that much lower. The relaxed hops of its routes don't pass that form, so its barriers assume equilibrium between the forms, and leaving it may take more. For W in place of Al, with one Al vacancy, at the boundary: its route along [1-10] passes a form with an atom on another element's site, and such routes weren't sought systematically. For W in place of Al, with one Al vacancy, at the boundary: its highest hop along [1-10] moves 7 atoms at once, by 9.6 Å in all, in a cell only 9.8 Å wide, so its barrier may depend on that width. At the boundary a lone Al vacancy's lowest form has antisites in r²SCAN. Those weren't sought systematically beside the guest, so the pair may be only metastable, and its values don't compare with that vacancy's.", "r²SCAN": -0.46, "PBEsol": -0.62, "RPBE": -0.64}, {"member": "Σ5 (310)[001] symmetric tilt boundary", "r²SCAN": -0.37, "PBEsol": -0.35, "RPBE": -0.45}, {"member": "(211) twin boundary", "note": "At the boundary a lone Al vacancy's lowest form has antisites in r²SCAN. Those weren't sought systematically beside the guest, so the pair may be only metastable, and its values don't compare with that vacancy's.", "r²SCAN": -0.62, "PBEsol": -0.59, "RPBE": -0.62}], "agreement": {"margin": 0.05, "all methods": {"on_each_member's_sign": {"agree": 3, "disagree": 0}, "on_each_pair's_order": {"agree": 2, "disagree": 0, "too_close_to_tell": 1}}, "PBEsol against r²SCAN": {"on_each_member's_sign": {"agree": 3, "disagree": 0}, "on_each_pair's_order": {"agree": 2, "disagree": 0, "too_close_to_tell": 1}, "mean_difference": -0.0367, "mean_absolute_difference_as_percent_of_the_mean_size": 14.5, "mean_absolute_difference_in_changes_between_members_as_percent_of_their_mean_size": 76.0}, "RPBE against r²SCAN": {"on_each_member's_sign": {"agree": 3, "disagree": 0}, "on_each_pair's_order": {"agree": 2, "disagree": 0, "too_close_to_tell": 1}, "mean_difference": -0.0867, "mean_absolute_difference_as_percent_of_the_mean_size": 17.9, "mean_absolute_difference_in_changes_between_members_as_percent_of_their_mean_size": 72.0}}}]}